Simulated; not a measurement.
{"formula": "Y4IrAg3", "space_group": "R-3m", "property": "orbital make-up of the electronic states", "method": {"name": "r²SCAN, with Löwdin's projections of the states", "program": "our DFT code", "known_error": "In our tests on 61 crystals, our DFT code and VASP agreed within 0.05 eV on a centre and 1 point on a share nine times in ten, but another choice of orbitals often changes a share by 10 to 60% of itself, and typically moves a centre by 0.1 eV, or by 0.3 for an early metal's d and 0.7 for a metal's p."}, "notes": ["Our DFT code projects the states on free atoms' orbitals, made orthogonal by Löwdin's method, and our own script averages over energy, so counts and shares are approximate.", "A shell's centre is the mean energy of the middle 80% of its filled states, over all its element's atoms, and its marks are the means around their 10% and 90% points. Its count includes its share of the bonds, so a formally empty shell has one too.", "Energies are from the Fermi level, and states are counted down to −12 eV, or −17 for Y 4d. A shell may have gaps between its marks, so its centre is a mean and needn't be a level. Weight in a distant band can pull a mark far out, and the centre too.", "Densities of states are of both spins, and are converged to about 5%, except beside narrow peaks and in dips. Those at the Fermi level are averaged over about 0.1 eV, so beside a steep edge they take in its tail.", "The rest of the states lies in shells that aren't named, such as most elements' outer s, or in no orbital, as between the atoms. Most metals' empty p shells aren't projected on, so their neighbours' counts and shares take in part of that weight.", "The d shell of Y is wide enough to take in part of the neighbours' states, so its weight in the filled states and at the Fermi level can be too high.", "These states are calculated without spin–orbit coupling, which would split Ir 5d."], "values": {"filled_shells": {"Y 4d": {"electrons_per_atom": 2.1, "centre_eV": -2.13, "lower_mark_eV": -5.1, "upper_mark_eV": -0.3}, "Ir 5d": {"electrons_per_atom": 8.1, "centre_eV": -2.53, "lower_mark_eV": -3.2, "upper_mark_eV": -1.7}, "Ag 4d": {"electrons_per_atom": 9.7, "centre_eV": -5.28, "lower_mark_eV": -5.6, "upper_mark_eV": -4.7}}, "states_at_the_fermi_level_per_eV_per_atom": 0.69, "mean_states_per_eV_per_atom_in_ranges_from_the_fermi_level": {"−1.5 to 0 eV": 0.5, "−0.3 to 0 eV": 0.64, "0 to 0.3 eV": 0.63, "0 to 1.5 eV": 0.73}, "shares_at_the_fermi_level_percent": {"Y 4d": 62, "Ir 5d": 5, "Ag 4d": 4, "the rest": 29}, "states_at_the_fermi_level_per_eV_per_atom_of_its_element": {"Y 4d": 0.85, "Ir 5d": 0.3, "Ag 4d": 0.075}}, "structure": {"cell": {"a": 5.056, "c": 24.624}, "sites": [["Y", "6c", 0, 0, 0.1181], ["Y", "6c", 0, 0, 0.3693], ["Ir", "3a", 0, 0, 0], ["Ag", "3b", 0, 0, 0.5], ["Ag", "6c", 0, 0, 0.2444]], "relaxed_in": "r²SCAN", "starting_structure": "a guess, made by putting other elements into another crystal's structure, and relaxing or resizing it with learned potentials"}, "ground_state": {"method": "r²SCAN", "program": "our DFT code", "energy_above_hull_meV_per_atom": 0, "magnetic_order": "none"}, "notes_on_the_results": {"notes": ["Within 1.5 eV of the Fermi level the density of states, per eV and atom and averaged over about 0.1 eV, is highest (1.09) at +0.70 eV. Within 1.5 eV of the Fermi level it is lowest (0.29) at the lower end of that range."]}, "run_times": {"this_property": ["Our DFT code, r²SCAN single point with density of states (8 atoms, 8×8×8 k-mesh, 15×15×15 k-mesh for the density of states): 26 s on 16 vCPUs (AMD EPYC)."]}}